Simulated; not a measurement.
{"formula": "AuGeP", "space_group": "C2", "property": "Seebeck coefficient against doping and temperature", "of": {"carriers": "holes"}, "method": {"name": "Boltzmann equation at a constant relaxation time, on r²SCAN's bands with spin–orbit coupling", "program": "The DFT code and BoltzTraP2 26.3.1", "known_error": "In our tests on 18 doped crystals with gaps under 1 eV in r²SCAN, it missed 76 measured coefficients by 24 μV/K in the median, and nine in ten by under 100."}, "notes": ["BoltzTraP2 interpolated the bands from 621 k-points that symmetry leaves distinct, and misses further points near the edges by about 1 meV.", "Each mass is that of one parabolic band with as many holes and the same conductivity or Seebeck coefficient. Those are of the holes alone, and count the undoped crystal's own among them.", "The values without an axis are for grains of all orientations side by side. In so low a symmetry the axes are the conductivity's principal ones, which are found anew at each doping and temperature.", "While one sign of carrier conducts, the coefficient depends on how the relaxation time changes with energy, and not on its length. The second set of values has scattering in proportion to the density of states, which in doped crystals missed measurements by more, nearly always falling short, and sometimes had the wrong sign.", "Doping only moves the Fermi level in the static crystal's bands, which is crude at 10²¹ per cm³. Phonon drag and polarons are left out, and whether the crystal can be so doped or so heated isn't calculated."], "caution": "Some of these results are doubtful; see the notes after them.", "structure": {"cell": {"a": 7.347, "b": 6.091, "c": 6.162, "beta": 119.51}, "sites": [["Au", "4c", 0.2456, 0, 0.2577], ["Ge", "4c", 0.1901, 0.381, 0.0845], ["P", "4c", 0.1723, 0.1295, 0.579]], "relaxed_in": "r²SCAN", "starting_structure": "a guess, made by putting other elements into another crystal's structure, and relaxing or resizing it with learned potentials"}, "values": {"net_doping_per_cm3": [1e+18, 1e+19, 1e+20, 1e+21], "seebeck_coefficient_microvolt_per_K": {"300 K": [460, 270, 129, 44], "600 K": [303, 388, 216, 86], "900 K": [78, 257, 272, 120]}, "seebeck_coefficient_with_scattering_by_density_of_states_microvolt_per_K": {"300 K": [376, 188, 52, -2], "600 K": [35, 276, 123, 21], "900 K": [-71, 72, 170, 46]}, "seebeck_coefficient_by_axis_microvolt_per_K": {"best conducting": {"300 K": [452, 260, 117, 38], "600 K": [341, 374, 201, 77], "900 K": [106, 271, 258, 112]}, "second": {"300 K": [484, 296, 152, 49], "600 K": [480, 420, 238, 93], "900 K": [268, 371, 293, 128]}, "third": {"300 K": [486, 303, 158, 60], "600 K": [-110, 399, 249, 106], "900 K": [-187, 1, 294, 140]}}, "conductivity_over_relaxation_time_1e18_per_ohm_m_s": {"300 K": [0.11, 1.1, 9.9, 75], "600 K": [0.18, 0.96, 9.1, 71], "900 K": [1.1, 1.4, 8.1, 66]}, "conductivity_over_relaxation_time_by_axis_1e18_per_ohm_m_s": {"best conducting": {"300 K": [0.24, 2.4, 20, 120], "600 K": [0.33, 1.9, 17, 120], "900 K": [1.9, 2.5, 15, 110]}, "second": {"300 K": [0.068, 0.69, 7.6, 77], "600 K": [0.12, 0.76, 7.8, 72], "900 K": [0.73, 1.1, 7.4, 67]}, "third": {"300 K": [0.018, 0.18, 2.2, 25], "600 K": [0.081, 0.23, 2.3, 24], "900 K": [0.73, 0.63, 2.4, 23]}}, "undoped_seebeck_coefficient_microvolt_per_K": {"300 K": 63, "600 K": 57, "900 K": 51}, "undoped_seebeck_coefficient_with_scattering_by_density_of_states_microvolt_per_K": {"300 K": -328, "600 K": -164, "900 K": -86}, "undoped_seebeck_coefficient_by_axis_microvolt_per_K": {"best conducting": {"300 K": 214, "600 K": 113, "900 K": 78}, "second": {"300 K": -560, "600 K": -299, "900 K": -202}, "third": {"300 K": 402, "600 K": 347, "900 K": 246}}, "undoped_conductivity_over_relaxation_time_1e18_per_ohm_m_s": {"300 K": 0.0011, "600 K": 0.15, "900 K": 1.1}, "undoped_conductivity_over_relaxation_time_by_axis_1e18_per_ohm_m_s": {"best conducting": {"300 K": 0.002, "600 K": 0.26, "900 K": 1.9}, "second": {"300 K": 0.00075, "600 K": 0.1, "900 K": 0.75}, "third": {"300 K": 0.00049, "600 K": 0.079, "900 K": 0.71}}, "undoped_carriers_of_each_sign_per_cm3": {"300 K": 4900000000000000.0, "600 K": 8e+17, "900 K": 7.1e+18}, "fermi_level_below_the_valence_band_top_eV": {"300 K": [-0.07, 0.0, 0.09, 0.29], "600 K": [-0.19, -0.08, 0.05, 0.27], "900 K": [-0.22, -0.17, -0.01, 0.25]}, "conductivity_mass_in_electron_masses": {"300 K": [0.26, 0.26, 0.29, 0.37], "600 K": [0.29, 0.3, 0.31, 0.4], "900 K": [0.34, 0.34, 0.35, 0.43]}, "seebeck_mass_in_electron_masses": {"300 K": [0.77, 0.8, 1.1, 1.5], "600 K": [1.1, 1.1, 1.2, 1.5], "900 K": [1.3, 1.3, 1.3, 1.5]}, "highest_power_factor_over_relaxation_time_1e10_W_per_m_K2_s": {"300 K": 18, "600 K": 55, "900 K": 97}, "doping_at_that_power_factor_per_cm3": {"300 K": 2e+20, "600 K": 5e+20, "900 K": 7e+20}, "seebeck_coefficient_at_that_power_factor_microvolt_per_K": {"300 K": 96, "600 K": 119, "900 K": 138}, "with_a_coefficient_of_at_least_100_microvolt_per_K": {"highest_power_factor_over_relaxation_time_1e10_W_per_m_K2_s": {"300 K": 18}, "doping_at_that_power_factor_per_cm3": {"300 K": 2e+20}, "seebeck_coefficient_at_that_power_factor_microvolt_per_K": {"300 K": 101}}, "gap_of_these_bands_eV": 0.38}, "ground_state": {"method": "r²SCAN", "program": "dft", "energy_above_hull_meV_per_atom": 35, "magnetic_order": "none"}, "notes_on_the_results": {"notes": ["The undoped crystal's own electrons and holes change the coefficient by 10 μV/K or more up to 10¹⁸ per cm³ at 600 K and up to 10¹⁹ at 900 K, and the second set's often at heavier doping and lower temperature too. Those values hang on the gap, and on giving electrons and holes the same relaxation time. r²SCAN usually makes a gap too narrow. HSE06 gives these bands a gap of 0.57 eV.", "The bands have a gap of 0.38 eV, against a gap of 0.44 eV without spin–orbit coupling.", "Within 0.3 eV of their top, the valence bands have maxima at a point near k = (0.38, 0, −0.39) (2 valleys, in one spin–orbit branch), at a point near k = (0.64, 0, −0.31) (2 valleys, in one spin–orbit branch), at a point near k = (0.46, 0.46, −0.45) (4 valleys, in one spin–orbit branch, 0.07 eV lower), at a point near k = (0.67, 0, −0.31) (2 valleys, in one spin–orbit branch, 0.09 eV lower) and further off at other points. Here k is in the reciprocal axes of the conventional cell. Valleys with a barrier of under 15 meV between them count as one. Where the coupling parts the spins, a valley that is named for a point may lie beside it.", "The undoped values hang on the gap, and the coefficient above all on the assumption that electrons and holes have the same relaxation time. At 300, 600 and 900 K the two sets disagree even in its sign, so the bands alone don't settle it. At 300 K they hold only for a perfect crystal, since a real one's defects can outnumber so few carriers.", "The highest power factor is sought among the dopings of 10¹⁷ to 10²¹ per cm³ that give the coefficient the carriers' own sign, and leave the Fermi level within 0.5 eV of the gap. At 300 K its coefficient is under 100 μV/K in size, so the carriers' own conduction of heat would leave a poor thermoelectric.", "The remaining notes are on the crystal's structure and ground state.", "The crystal lies 35 meV per atom above another structure of this formula, one from our own calculations in space group Cc.", "In r²SCAN, a gap as narrow as this crystal's is often half the real one, or less."]}, "run_times": {"this_property": ["r²SCAN+SOC single point with band energies, 3 runs (6 atoms, 144 k-points): from 34 s (bands at 265 k-points) to 54 s (bands at 299 k-points) on 16 vCPUs (Intel Xeon), summing to 2.1 min.", "BoltzTraP2, band interpolation and Boltzmann transport (6 atoms, 10 bands, 621 irreducible k-points): 8 s on 4 vCPUs (AMD EPYC).", "BoltzTraP2, band interpolation and search for valleys (6 atoms, 10 bands, 621 irreducible k-points): 6 s on 4 vCPUs (AMD EPYC).", "Together these used 34 vCPU-minutes."]}}